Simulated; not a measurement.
{"material": "amorphous Si₇₃La₁₄Al₁₃ oxide", "family": "silicate, aluminate and oxynitride glasses", "design": {"Al": 13, "Mg": 0, "Sr": 0, "La": 14, "Y": 0, "Sc": 0, "Ta": 0, "Ti": 0, "nitrogen": 0}, "nominal_atomic_percent": {"Si": 25.48, "La": 4.89, "Al": 4.54, "O": 65.1}, "method": "One small cell of this glass, which a learned potential quenched from the melt. r²SCAN in the DFT code relaxed the atoms without spin, in a cell whose volume the potential had set, and HSE06 was run on the result. A gap lies between a cell's highest filled and lowest empty levels at Γ, so tail and defect states count. The formation energy is from the elements' crystals and O₂ and N₂ molecules, with no correction. The quench is many orders of magnitude faster than any real melt's, and the glass has no hydrogen or pores, so a deposited film may be denser or lighter. This composition may crystallise or unmix when it is really melted.", "check_against_measurements": "None of these values has been checked against measurements.", "atoms_in_the_cell": {"Al": 4, "La": 4, "O": 52, "Si": 20}, "shows_crystalline_order": false, "formation_energy_ev_per_atom": -3.057, "r2scan_gap_ev": 3.395, "hse06_gap_ev": 5.195, "relaxation": {"converged": true, "steps": 6, "energy_change_ev": -0.099, "largest_force_left_ev_per_angstrom": 0.042}, "structure_from_the_learned_potential": {"cubic_cell_side_angstrom": 10.571, "positions_angstrom": {"Al": [[5.55, 9.302, 7.199], [0.944, 4.704, 5.754], [6.352, 0.217, 4.644], [9.006, 0.617, 10.169]], "La": [[2.691, 10.1, 0.455], [5.72, 2.195, 1.921], [10.362, 3.832, 8.898], [1.385, 6.886, 2.429]], "O": [[1.82, 5.065, 1.203], [9.18, 9.482, 9.944], [8.559, 5.846, 2.377], [5.97, 10.264, 8.588], [3.954, 6.68, 5.874], [10.102, 1.383, 8.883], [1.902, 0.986, 7.52], [1.991, 0.365, 2.405], [1.443, 3.317, 6.69], [3.657, 3.083, 1.834], [6.868, 8.202, 6.943], [10.242, 7.343, 3.703], [1.391, 2.678, 0.455], [6.335, 3.42, 6.734], [0.309, 2.376, 3.053], [10.226, 4.444, 4.645], [9.453, 7.612, 6.608], [7.779, 7.018, 4.674], [6.535, 9.261, 0.468], [4.034, 8.577, 7.746], [5.253, 10.12, 5.723], [9.67, 3.81, 1.058], [10.495, 7.292, 9.004], [0.974, 9.741, 9.015], [4.663, 6.167, 0.38], [5.843, 1.974, 4.508], [8.222, 8.485, 2.469], [3.943, 2.399, 6.428], [8.013, 10.492, 5.077], [3.368, 8.151, 1.538], [9.887, 1.136, 1.005], [4.79, 0.611, 0.26], [10.163, 10.436, 6.755], [5.856, 7.652, 2.322], [2.052, 1.495, 4.867], [5.748, 4.968, 8.813], [3.453, 4.055, 9.945], [1.672, 7.578, 6.972], [3.935, 6.191, 3.108], [6.927, 3.996, 1.258], [7.546, 5.723, 6.921], [2.17, 5.307, 4.693], [9.521, 2.012, 5.346], [7.344, 1.085, 10.409], [3.401, 6.157, 8.472], [10.569, 10.556, 4.179], [4.722, 4.335, 4.812], [6.284, 10.326, 2.892], [0.805, 8.451, 0.653], [8.237, 3.897, 8.582], [0.258, 5.471, 7.188], [8.39, 3.262, 3.213]], "Si": [[8.697, 7.185, 3.347], [9.49, 0.354, 5.36], [7.879, 7.182, 6.3], [2.67, 3.776, 0.801], [6.144, 10.568, 10.118], [2.386, 2.041, 6.366], [1.201, 0.909, 3.65], [3.277, 7.273, 7.263], [4.359, 5.366, 9.54], [3.757, 5.624, 4.65], [6.956, 4.498, 7.799], [0.173, 7.084, 7.398], [9.667, 3.063, 4.156], [0.04, 2.488, 1.361], [5.237, 3.001, 5.634], [10.548, 8.675, 9.877], [6.744, 8.986, 2.055], [0.479, 0.36, 7.996], [4.499, 7.02, 1.774], [8.309, 4.337, 1.929]]}}, "structure_relaxed_by_dft": {"cubic_cell_side_angstrom": 10.571, "positions_angstrom": {"Al": [[5.546, 9.323, 7.22], [0.958, 4.715, 5.741], [6.352, 0.207, 4.66], [8.996, 0.608, 10.15]], "La": [[2.736, 10.064, 0.429], [5.682, 2.227, 1.944], [10.324, 3.834, 8.865], [1.393, 6.936, 2.433]], "O": [[1.787, 5.101, 1.196], [9.173, 9.475, 9.902], [8.568, 5.842, 2.39], [5.953, 10.283, 8.62], [3.972, 6.658, 5.888], [10.094, 1.371, 8.839], [1.903, 0.996, 7.512], [2.024, 0.377, 2.393], [1.44, 3.32, 6.678], [3.615, 3.135, 1.881], [6.862, 8.212, 6.953], [10.243, 7.348, 3.718], [1.391, 2.694, 0.455], [6.322, 3.418, 6.743], [0.308, 2.355, 3.042], [10.233, 4.422, 4.651], [9.452, 7.601, 6.617], [7.774, 7.03, 4.687], [6.529, 9.277, 0.49], [4.025, 8.576, 7.742], [5.247, 10.155, 5.757], [9.665, 3.802, 1.054], [10.508, 7.29, 9.003], [0.99, 9.737, 8.998], [4.66, 6.15, 0.402], [5.864, 1.979, 4.513], [8.222, 8.484, 2.483], [3.937, 2.396, 6.409], [8.028, 10.451, 5.072], [3.394, 8.153, 1.515], [9.906, 1.133, 0.967], [4.797, 0.638, 0.3], [10.195, 10.406, 6.722], [5.863, 7.652, 2.347], [2.037, 1.489, 4.859], [5.736, 4.966, 8.817], [3.453, 4.055, 9.971], [1.674, 7.552, 6.968], [3.929, 6.205, 3.112], [6.926, 4.005, 1.245], [7.549, 5.722, 6.936], [2.173, 5.313, 4.674], [9.547, 1.976, 5.329], [7.349, 1.098, 10.426], [3.399, 6.162, 8.488], [0.01, 10.52, 4.136], [4.726, 4.332, 4.805], [6.285, 10.325, 2.911], [0.794, 8.463, 0.646], [8.212, 3.891, 8.595], [0.246, 5.458, 7.186], [8.393, 3.244, 3.206]], "Si": [[8.701, 7.188, 3.367], [9.509, 0.314, 5.325], [7.866, 7.192, 6.313], [2.649, 3.809, 0.818], [6.144, 0.019, 10.145], [2.378, 2.039, 6.352], [1.207, 0.898, 3.621], [3.289, 7.266, 7.268], [4.352, 5.365, 9.555], [3.762, 5.622, 4.648], [6.935, 4.508, 7.798], [0.174, 7.074, 7.4], [9.669, 3.052, 4.159], [0.04, 2.482, 1.35], [5.236, 3.001, 5.622], [10.55, 8.683, 9.864], [6.741, 8.994, 2.068], [0.489, 0.35, 7.975], [4.516, 7.018, 1.781], [8.3, 4.328, 1.932]]}}, "run_times": ["a learned potential's quench at 7 K/ps in LAMMPS, 4 melts to a run, 4 runs (401 atoms): 4,134 to 4,188 s each on 4 vCPUs (AMD EPYC).", "a learned potential's quench of 6 small cells in LAMMPS (80 atoms): 247 s on 4 vCPUs (AMD EPYC).", "r²SCAN relaxation, 6 runs (78 to 83 atoms): 33 to 47 s each on 16 vCPUs (AMD EPYC, Intel Xeon).", "r²SCAN single point, 6 runs (78 to 83 atoms): 6 to 10 s each on 16 vCPUs (AMD EPYC, Intel Xeon).", "HSE06 single point, 6 runs (78 to 83 atoms): 12 to 26 s each on 16 vCPUs (AMD EPYC, Intel Xeon)."]}